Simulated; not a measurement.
{"property": "how strain changes a point defect's energies", "host": "silicon", "formula": "Si", "defect": "Ti on a site of Si", "symbol": "Ti_Si", "method": "Plane-wave PAW DFT, in a supercell of 256 sites with one k-point away from Γ, Gaussian smearing of 0.01 eV and no symmetry, at 0 K and without vibrations, dispersion or spin–orbit coupling. Each charge starts from its own lowest site, structure and spin, which a search of many sites, rebonded shapes and random moves had found in r²SCAN and HSE06, without strain. Other low shapes or spins were tried again here, and any that came lower was taken. HSE06 relaxed the atoms to 0.005 eV/Å without strain, and to 0.01 at each strain of the series. DD-r²SCAN and r²SCAN each moved the atoms again, without strain. Each method has its own lattice and elastic constants, and its cutoff's middle is 390 eV in HSE06, 450 eV in DD-r²SCAN and 450 eV in r²SCAN. DD-r²SCAN is a dielectric-dependent global hybrid on r²SCAN, whose 8.5% of exact exchange is the inverse of r²SCAN's optical permittivity. G₀W₀ gives only the slope of the host's gap, on r²SCAN's orbitals and lattice and among 6×6×6 k-points, and warned that its gap or screening isn't converged. Each relaxed cell was searched for lower electronic states, with an open shell's net spin held. A strained one starts from the unstrained structure and magnetic order, so another form may come lower under strain. Dipoles come from the stress less the perfect supercell's, averaged over the defect's own symmetry. Charged formation energies have Kumagai and Oba's correction, with r²SCAN's static permittivity and its slope in the strain. Their dipoles take the band edge's own slope, in place of the program's estimated offset.", "known_error": "Against measurements, and as a share of their mean size, HSE06 missed the volumes of 12 dopants in Si, Ge, GaAs and diamond by 20% on average, the pressure shifts of 16 levels in Si, Ge, GaAs and InP by 19%, and the traceless dipoles of 6 defects in Si and diamond by 26%, with every clear sign right. Most of those levels' shifts are largely the band's own. No other host was checked, and so no oxide or nitride.", "definitions": "Strain and stress are positive in tension. The conventional cell's a lies along x and its b in the plane of x and y, and tensors are listed as xx, yy, zz, yz, xz and xy. The elastic dipole is minus the formation energy's slope in the strain, with the atoms' chemical potentials fixed. The relaxation volume is that energy's slope in the pressure, where 1 Å³ is 6.24 meV/GPa. It's the crystal's change of volume at a fixed number of sites. An atom's listed neighbours are only its nearest, and may leave out bonds that are over about a tenth longer. A charged defect's values depend on where its electrons go, and have the Fermi level tied to the valence band's top unless they name the conduction band. Where a strain splits either edge, dipoles and slopes take its mean, while the series takes the highest valence state and the lowest conduction one. Under biaxial strain the crystal is a film on the named plane with a free face, and under uniaxial stress a bar along the named direction with free sides, both by linear elasticity. Planes or directions that are alike in HSE06 are listed apart where another method tells them apart. They may be alike only by chance. Otherwise that method's state has less symmetry, or a slight distortion was averaged away in HSE06, and then which of them is singled out is arbitrary. Slopes are for the printed orientation under each equivalent plane or direction. The series takes at each sign the one that lowers the energy most, as if the defect could turn. Each charge is oriented and turned by itself, so the difference of two charges' printed slopes needn't be a level's.", "notes": ["In DD-r²SCAN the dipole of the charge -1 has other axes than in HSE06, so that state has turned or taken another distortion."], "host_crystal": {"space_group": "Fd-3m", "a_b_c_Å": {"HSE06": [5.439, 5.439, 5.439], "DD-r²SCAN": [5.438, 5.438, 5.438], "r²SCAN": [5.444, 5.444, 5.444]}, "volume_per_atom_Å3": {"HSE06": 20.11, "DD-r²SCAN": 20.1, "r²SCAN": 20.17}, "bulk_modulus_GPa": {"HSE06": 98, "DD-r²SCAN": 99, "r²SCAN": 97}, "elastic_constants_in_HSE06_GPa": {"C11": 169, "C12": 63, "C44": 81}, "band_gap_eV": {"HSE06": 1.14, "DD-r²SCAN": 1.13, "r²SCAN": 0.77}, "gap_under_pressure_meV_per_GPa": {"HSE06": -17.8, "DD-r²SCAN": -17.0, "r²SCAN": -17.7, "G₀W₀": -15.4}, "dipole_to_add_per_unit_charge_for_the_conduction_band_in_HSE06_eV": [-1.7, -1.7, -1.7, 0.0, 0.0, 0.0]}, "states": [{"charge": 0, "net_spin_μB": 0, "structure_in_HSE06": {"point_group_within_0.04_Å": "-43m", "in_words": "One Ti has 4 Si at 2.50 Å, and lies on a site of Si, which in the perfect crystal has 4 neighbours at a mean 2.35 Å.", "nearest_atoms_Å": ["Ti 0.00 0.00 0.00", "Si 1.44 1.44 1.44", "Si 1.44 -1.44 -1.44", "Si -1.44 1.44 -1.44", "Si -1.44 -1.44 1.44"]}, "Bader_charges_and_volumes_in_HSE06": "Ti +1.32 e and 13.7 Å³", "elastic_dipole_eV": {"HSE06": [5.7, 5.7, 5.7, 0.0, 0.0, 0.0], "DD-r²SCAN": [5.8, 5.8, 5.8, 0.0, 0.0, 0.0], "r²SCAN": [5.6, 5.6, 5.6, 0.0, 0.0, 0.0]}, "relaxation_volume_Å3": {"HSE06": 9.3, "DD-r²SCAN": 9.3, "r²SCAN": 9.3}, "slopes_of_the_formation_energy": {"meV_per_%_of_biaxial_strain": {"(0 0 1), (0 1 0), (1 0 0)": {"HSE06": -72, "DD-r²SCAN": -73, "r²SCAN": -71}}, "meV_per_%_of_strain_under_uniaxial_stress": {"[1 1 0], [1 -1 0], [1 0 -1], [0 1 1], [1 0 1], [0 1 -1]": {"HSE06": -34, "DD-r²SCAN": -34, "r²SCAN": -33}}}}, {"charge": -1, "net_spin_μB": 1, "structure_in_HSE06": {"point_group_within_0.04_Å": "-42m", "in_words": "One Ti has 4 Si at 2.50 Å, and lies on a site of Si, which in the perfect crystal has 4 neighbours at a mean 2.35 Å. The largest moments, in μB, are 0.86 on Ti.", "nearest_atoms_Å": ["Ti 0.00 0.00 0.00", "Si 1.46 1.44 1.44", "Si 1.46 -1.44 -1.44", "Si -1.46 1.44 -1.44", "Si -1.46 -1.44 1.44"]}, "Bader_charges_and_volumes_in_HSE06": "Ti +1.31 e and 13.7 Å³", "elastic_dipole_eV": {"HSE06": [8.1, 5.3, 5.3, 0.0, 0.0, 0.0], "DD-r²SCAN": [4.9, 4.9, 8.0, 0.0, 0.0, 0.0], "r²SCAN": [7.6, 4.3, 4.3, 0.0, 0.0, 0.0]}, "relaxation_volume_Å3": {"HSE06": 10.2, "DD-r²SCAN": 9.6, "r²SCAN": 8.9}, "relaxation_volume_with_the_Fermi_level_at_the_conduction_band_Å3": {"HSE06": 13.0, "DD-r²SCAN": 12.4, "r²SCAN": 11.7}, "slopes_of_the_formation_energy": {"meV_per_%_of_biaxial_strain": {"(0 0 1)": {"HSE06": -95, "DD-r²SCAN": -39, "r²SCAN": -87}, "(0 1 0)": {"HSE06": -95, "DD-r²SCAN": -93, "r²SCAN": -87}, "(1 0 0)": {"HSE06": -46, "DD-r²SCAN": -93, "r²SCAN": -30}}, "meV_per_%_of_strain_under_uniaxial_stress": {"[1 1 0], [1 -1 0]": {"HSE06": -44, "DD-r²SCAN": -18, "r²SCAN": -41}, "[1 0 -1], [1 0 1]": {"HSE06": -44, "DD-r²SCAN": -44, "r²SCAN": -41}, "[0 1 1], [0 1 -1]": {"HSE06": -21, "DD-r²SCAN": -44, "r²SCAN": -14}}}}], "levels": [{"transition": "(0/-1)", "notes": ["In r²SCAN it lies outside the gap."], "above_the_valence_band_eV": {"HSE06": 0.94, "DD-r²SCAN": 0.97, "r²SCAN": 0.79}, "growth_of_its_distance_from_the_valence_band_meV_per_GPa": {"HSE06": 5, "DD-r²SCAN": 2, "r²SCAN": -2}, "growth_of_its_distance_from_the_conduction_band_meV_per_GPa": {"HSE06": -23, "DD-r²SCAN": -19, "r²SCAN": -15}}], "agreement_of_the_methods": "Each of the defect's volumes and slopes has 3 methods. Of the 13 that aren't close to zero, they differ on the sign of 1 (the shift of (0/-1) from the valence band), and their range is a median 13% of the largest size. They differ on the order of the charges' volumes.", "series_in_HSE06": {"hydrostatic_pressure": {"volume_change_%": [-1.5, 0.0, 1.5], "pressure_GPa": [1.52, 0.0, -1.42], "band_gap_eV": [1.109, 1.136, 1.162], "charge_0": {"change_in_formation_energy_meV": [86, 0, -85], "mean_distance_from_Ti_to_its_4_nearest_Si_Å": [2.488, 2.499, 2.511]}, "charge_-1": {"change_in_formation_energy_meV": [94, 0, -94], "mean_distance_from_Ti_to_its_4_nearest_Si_Å": [2.49, 2.501, 2.513]}, "(0/-1)_above_the_valence_band_eV": [0.952, 0.945, 0.936]}, "biaxial_strain_on_(0 0 1)_unless_another_is_named": {"strain_%": [-2.0, -1.0, 0.0, 1.0, 2.0], "stress_GPa": [-3.92, -1.9, 0.0, 1.8, 3.49], "volume_change_per_unit_strain": 1.26, "band_gap_eV": [0.89, 1.015, 1.136, 0.965, 0.799], "rise_of_the_valence_top_beyond_its_mean_slope_meV": [97, 46, 0, 86, 169], "what_spin–orbit_coupling_would_add_to_that_rise_meV": [0, 0, 0, -14, -16], "charge_0": {"change_in_formation_energy_meV": [106, 63, 0, -79, -168], "mean_distance_from_Ti_to_its_4_nearest_Si_Å": [2.48, 2.49, 2.499, 2.508, 2.518]}, "charge_-1": {"plane": ["(1 0 0)", "(1 0 0)", null, "(0 0 1)", "(0 0 1)"], "change_in_formation_energy_meV": [-49, -10, 0, -196, -404], "mean_distance_from_Ti_to_its_4_nearest_Si_Å": [2.482, 2.491, 2.501, 2.511, 2.52]}, "(0/-1)_above_the_valence_band_eV": [0.79, 0.871, 0.945, 0.828, 0.709]}, "uniaxial_stress_along_[1 1 0]_unless_another_is_named": {"strain_%": [-1.0, 0.0, 1.0], "stress_GPa": [-1.76, 0.0, 1.7], "volume_change_per_unit_strain": 0.59, "band_gap_eV": [1.027, 1.136, 1.048], "rise_of_the_valence_top_beyond_its_mean_slope_meV": [74, 0, 40], "what_spin–orbit_coupling_would_add_to_that_rise_meV": [-13, 0, -5], "charge_0": {"change_in_formation_energy_meV": [27, 0, -39], "mean_distance_from_Ti_to_its_4_nearest_Si_Å": [2.495, 2.499, 2.504]}, "charge_-1": {"direction": ["[0 1 1]", null, "[1 1 0]"], "change_in_formation_energy_meV": [-60, 0, -90], "mean_distance_from_Ti_to_its_4_nearest_Si_Å": [2.497, 2.501, 2.506]}, "(0/-1)_above_the_valence_band_eV": [0.858, 0.945, 0.894]}}, "run_times": ["r²SCAN relaxation and search for lower states of the perfect supercell, in the DFT code (256 atoms): 158 s on 16 vCPUs (AMD EPYC).", "r²SCAN relaxation, in the DFT code, 2 runs (256 atoms): 90 to 343 s each on 8 vCPUs (AMD EPYC).", "HSE06 relaxation and search for lower states of the perfect supercell, in the DFT code (256 atoms): 30 s on one H200.", "HSE06 relaxation and search for lower states, in the DFT code, 2 runs (256 atoms): 47 to 131 s each on one H200.", "HSE06 relaxations and searches for lower states under strain of the perfect supercell, in the DFT code, 2 runs (256 atoms): 59 to 105 s each on one H100.", "HSE06 relaxations and searches for lower states under strain of the perfect supercell, in the DFT code, 3 runs (256 atoms): 61 to 110 s each on one H200.", "HSE06 relaxations and searches for lower states under strain, in the DFT code, 2 runs (256 atoms): 311 to 636 s each on one H200.", "DD-r²SCAN relaxation and search for lower states of the perfect supercell, in the DFT code (256 atoms): 47 s on one H200.", "DD-r²SCAN relaxation and search for lower states, in the DFT code, 2 runs (256 atoms): 74 to 122 s each on one H200.", "r²SCAN relaxation and search for lower states, in the DFT code, 2 runs (256 atoms): 247 to 611 s each on 16 vCPUs (AMD EPYC)."]}